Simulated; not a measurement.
{"material": "Fm-3m KCl(100) on I-42d SiO₂(001)", "family": "junctions of semiconductors and insulators", "design": {"substrate": "SiO2 I-42d", "film": "KCl", "fit": 1}, "method": "One abrupt interface between two stoichiometric slabs in vacuum, at 0 K, with the film strained to the substrate. Indices are on the axes of each space group's standard setting. Each crystal was relaxed beforehand in r²SCAN+rVV10 in VASP. The learned potential PET-MAD ranked its faces and endings, and with D3 chose the arrangement, and but for magnetic metals and some other magnets set the film's thinning and inner displacements and each slab's far face, which DFT holds as they are. r²SCAN+rVV10 in our DFT code (PAW, 480 eV, dipole correction) relaxed up to 6 Å on each side of the interface, and the same atoms of each slab alone, for up to three pairs of endings. The values are those of the pair with the highest work of separation less the cost of its two cuts, which is the potential's less what the bare slabs gain in DFT. That pair's bare substrate is then looked up in a table, made once beforehand, of the slabs that this library's calculations relaxed for the same cut of that face. The lowest in the same cell and on the same k-mesh is taken, unless one on another mesh, or in a smaller cell that tiles this one, is clearly lower. Any with more paired anions is passed over. The table's slab is run as it stands, in this cell and on this k-mesh, and here it's 0.46 J/m² lower than the search's own. So the work of separation, the substrate's bare levels and the dipole are that slab's. The bare film is the search's own, and may not be its lowest. The film is then joined to that slab again, as it is wherever under 0.5 J/m² of work is left. On that build the new cell ends 0.32 J/m² below the first, so it's reported, and its positions from the learned potential are that placing's. The single points of both bare slabs are then that build's too, as are the bulk runs that line the slabs up. HSE06's edges are from an earlier build, and keep the places that they have there against the middle of r²SCAN+rVV10's gap. Band edges are those of the unstrained bulk crystals in HSE06, plus any spin–orbit shift, lined up by the atoms' potentials in each slab's middle, and followed to the interface along any field there.", "check_against_measurements": {"summary": "The valence offsets were compared with published measurements on 103 pairs, whatever face was measured, and the conduction offsets on 40, many of them derived from measured gaps. They were 0.91 and 0.93 eV off (root mean square). Half of the valence offsets were within 0.38 eV, but 19 missed by over 1 eV, and the worst by 3.9 eV. Sorted afterwards, those with a face that is said to be made neutral by a partly filled plane, or with a warning of a field, did no better than predicting no change, and those with a gap of over 6 eV were about 1.2 eV off. The work and the dipole are unchecked. About a fifth of the library was added after this comparison: most of its magnets, ordered alloys and semimetals, every crystal of over 24 atoms, and those with Pr, Nd or a noble gas.", "properties": {"valence offset": {"bar": "missed, with a mean error in a change of 0.92 eV, against a bar of 0.35 and 1.76 for predicting no change", "least_change_taken_as_resolved": "0.95 eV"}, "conduction offset": {"bar": "missed, with a mean error in a change of 0.70 eV, against a bar of 0.35 and 1.42 for predicting no change", "least_change_taken_as_resolved": "0.95 eV"}}}, "known_limit": "Our DFT code often warns that a k-mesh, which is shifted off Γ, lacks the crystal's symmetry. For 107 bulk crystals with that warning, the HSE06 gaps were within 0.1 eV of VASP's. Its effect on the slabs is untested.", "warnings": ["Nothing tests how far the two crystals would react in time, or whether this interface could be grown. Other faces, endings or oxygen contents can give very different values."], "caution": "Some of these results are doubtful; see the notes after them.", "substrate": {"formula": "SiO2", "space_group": "I-42d", "lattice_lengths_A": [4.886, 4.886, 7.298], "face": "(001)", "cells_in_the_ending": 1, "outer_planes_before_relaxing": "O, Si at 0.9 Å, O₂ at 1.8 Å, Si at 2.7 Å (the cut goes through a plane of O₂, and leaves it partly filled, with O)", "on_the_relaxed_bare_face": "each element's outermost atom lies at a depth of 0.0 Å for O and 1.1 Å for Si", "hse06_gap_eV": 7.83, "r2scan_rvv10_gap_without_spin_orbit_coupling_eV": 6.54, "spin_orbit_coupling_included": false, "bare_ionisation_energy_eV": 9.78, "bare_electron_affinity_eV": 1.96}, "film": {"formula": "KCl", "space_group": "Fm-3m", "lattice_lengths_A": [6.24, 6.24, 6.24], "face": "(100)", "cells_in_the_ending": 1, "outer_planes_before_relaxing": "KCl, KCl at 3.1 Å", "on_the_relaxed_bare_face": "each element's outermost atom lies at a depth of 0.0 Å for Cl and 0.0 Å for K", "note": "The lattice lengths are the unstrained crystal's, and the bare levels the strained film's.", "hse06_gap_eV": 6.59, "r2scan_rvv10_gap_without_spin_orbit_coupling_eV": 5.81, "spin_orbit_coupling_included": false, "bare_ionisation_energy_eV": 7.12, "bare_electron_affinity_eV": 0.52}, "fit": "5 cells of KCl(100) on 4 of SiO₂(001), with [031] along [100], in 95.5 Å² and 180 atoms; the film is strained by −1.0% and −1.0% in the plane and +0.5% along its normal", "values": {"valence_offset_eV": 2.64, "conduction_offset_eV": 1.41, "work_of_separation_J_per_m2": 0.13, "shortest_distance_across_A": 2.75, "interface_dipole_eV": -0.03, "alignment": "staggered (type II), with the lower conduction edge in SiO₂ and the higher valence edge in KCl"}, "standard_errors": {}, "definitions": {"valence_offset_eV": "The film's valence edge less the substrate's.", "conduction_offset_eV": "The film's conduction edge less the substrate's.", "work_of_separation_J_per_m2": "The energy to part the interface into two relaxed slabs, with the film still strained.", "shortest_distance_across_A": "The shortest distance between an atom of the substrate and one of the film.", "interface_dipole_eV": "How far joining raises the film's levels against the substrate's, from where a common vacuum level puts them."}, "search": ["the learned potential PET-MAD, with D3's dispersion, relaxed 32 placings, and has a work of separation of 0.33 J/m² for the first joined cell, against its own bare slabs", "SiO₂ ends, before relaxing and in one cell of its face, in O, Si at 0.9 Å, O₂ at 1.8 Å, Si at 2.7 Å (the cut goes through a plane of O₂, and leaves it partly filled, with O)", "KCl ends, before relaxing and in one cell of its face, in KCl, KCl at 3.1 Å"], "other_endings": [], "bonding": "shortest distance across 2.75 Å (K–O, the film's atom first); contacts within 1.17 times their covalent radii and 0.7 Å of both atoms' shortest: K–O 2.1 per nm² at 2.75–2.81 Å", "structure": {"cell_A": [[9.771, 0.0, 0.0], [0.0, 9.771, 0.0], [0.0, 0.0, 50.4]], "symbols": "O Si O O Si O O Si O O Si O O Si O O Si O O Si O O Si O O Si O O Si O O Si O O Si O O Si O O Si O O Si O O Si O O Si O O Si O O Si O O Si O O Si O O Si O O Si O O Si O O Si O O Si O O Si O O Si O O Si O O Si O O Si O O Si O O Si O O Si O O Si O O Si O O Si O O Si O O Si O O Si O K Cl K Cl K Cl K Cl K Cl K Cl K Cl K Cl K Cl K Cl K Cl K Cl K Cl K Cl K Cl K Cl K Cl K Cl K Cl K Cl K Cl K Cl K Cl K Cl K Cl K Cl K Cl K Cl K Cl K Cl", "substrate_atoms": 120, "positions_from_the_learned_potential_A": [[2.18, 3.16, 7.39], [2.69, 4.27, 8.28], [4.2, 4.53, 8.7], [1.79, 0.42, 9.14], [0.33, 0.2, 9.82], [4.63, 1.56, 10.43], [0.55, 4.0, 10.99], [0.06, 2.61, 11.63], [1.2, 1.95, 12.56], [3.63, 2.93, 12.49], [2.44, 2.44, 13.46], [1.92, 3.66, 14.37], [2.97, 1.22, 14.37], [2.44, 4.89, 15.29], [3.66, 4.36, 16.2], [1.22, 0.53, 16.2], [0.0, 0.0, 17.11], [4.36, 1.22, 18.02], [0.53, 3.66, 18.02], [0.0, 2.44, 18.93], [1.21, 2.05, 19.94], [3.67, 2.87, 19.92], [2.42, 2.55, 20.89], [2.13, 3.89, 21.76], [2.68, 1.43, 22.04], [2.64, 5.09, 22.69], [4.07, 4.93, 23.43], [0.87, 9.72, 23.5], [9.64, 8.46, 23.63], [1.62, 5.37, 23.92], [2.18, 8.05, 7.39], [2.69, 9.16, 8.28], [4.2, 9.41, 8.7], [1.79, 5.3, 9.14], [0.33, 5.08, 9.82], [4.63, 6.45, 10.43], [0.55, 8.88, 10.99], [0.06, 7.49, 11.63], [1.2, 6.84, 12.56], [3.63, 7.82, 12.49], [2.44, 7.33, 13.46], [1.92, 8.55, 14.37], [2.97, 6.11, 14.37], [2.44, 0.0, 15.29], [3.66, 9.24, 16.2], [1.22, 5.41, 16.2], [0.0, 4.89, 17.11], [4.36, 6.11, 18.02], [0.53, 8.55, 18.02], [0.0, 7.33, 18.93], [1.26, 6.77, 19.75], [3.69, 7.86, 19.83], [2.37, 7.47, 20.67], [1.88, 8.9, 21.23], [2.77, 6.4, 21.78], [2.19, 9.76, 22.55], [3.29, 9.06, 23.48], [0.25, 7.27, 22.54], [0.22, 6.12, 23.75], [9.68, 7.33, 24.85], [7.06, 3.16, 7.39], [7.57, 4.27, 8.28], [9.09, 4.53, 8.7], [6.67, 0.42, 9.14], [5.22, 0.2, 9.82], [9.51, 1.56, 10.43], [5.44, 4.0, 10.99], [4.94, 2.61, 11.63], [6.08, 1.95, 12.56], [8.51, 2.93, 12.49], [7.33, 2.44, 13.46], [6.8, 3.66, 14.37], [7.86, 1.22, 14.37], [7.33, 4.89, 15.29], [8.55, 4.36, 16.2], [6.11, 0.53, 16.2], [4.89, 0.0, 17.11], [9.24, 1.22, 18.02], [5.41, 3.66, 18.02], [4.89, 2.44, 18.93], [6.1, 2.05, 19.94], [8.56, 2.87, 19.92], [7.31, 2.55, 20.89], [7.02, 3.89, 21.76], [7.56, 1.43, 22.04], [7.53, 5.09, 22.69], [8.95, 4.93, 23.43], [5.75, 9.72, 23.5], [4.75, 8.46, 23.63], [6.51, 5.37, 23.92], [7.06, 8.05, 7.39], [7.57, 9.16, 8.28], [9.09, 9.41, 8.7], [6.67, 5.3, 9.14], [5.22, 5.08, 9.82], [9.51, 6.45, 10.43], [5.44, 8.88, 10.99], [4.94, 7.49, 11.63], [6.08, 6.84, 12.56], [8.51, 7.82, 12.49], [7.33, 7.33, 13.46], [6.8, 8.55, 14.37], [7.86, 6.11, 14.37], [7.33, 0.0, 15.29], [8.55, 9.24, 16.2], [6.11, 5.41, 16.2], [4.89, 4.89, 17.11], [9.24, 6.11, 18.02], [5.41, 8.55, 18.02], [4.89, 7.33, 18.93], [6.14, 6.77, 19.75], [8.57, 7.86, 19.83], [7.26, 7.47, 20.67], [6.77, 8.9, 21.23], [7.65, 6.4, 21.78], [7.07, 9.76, 22.55], [8.17, 9.06, 23.48], [5.14, 7.27, 22.54], [5.11, 6.12, 23.75], [4.8, 7.33, 24.85], [0.45, 1.64, 42.98], [9.25, 8.48, 43.01], [9.24, 8.47, 39.88], [0.45, 1.63, 39.88], [0.46, 1.64, 36.75], [9.25, 8.48, 36.75], [9.25, 8.48, 33.61], [0.46, 1.64, 33.61], [0.45, 1.64, 30.48], [9.25, 8.48, 30.49], [9.24, 8.48, 27.39], [0.45, 1.64, 27.36], [8.27, 5.55, 42.98], [7.3, 2.61, 43.01], [7.29, 2.61, 39.88], [8.27, 5.54, 39.88], [8.27, 5.54, 36.75], [7.3, 2.61, 36.75], [7.3, 2.61, 33.61], [8.27, 5.54, 33.61], [8.27, 5.55, 30.48], [7.29, 2.62, 30.49], [7.29, 2.61, 27.39], [8.27, 5.55, 27.37], [4.36, 3.59, 42.98], [3.39, 0.66, 43.01], [3.38, 0.66, 39.88], [4.36, 3.59, 39.88], [4.37, 3.59, 36.75], [3.39, 0.66, 36.75], [3.39, 0.66, 33.61], [4.37, 3.59, 33.61], [4.36, 3.59, 30.48], [3.38, 0.66, 30.48], [3.38, 0.66, 27.39], [4.36, 3.59, 27.36], [2.41, 7.5, 42.98], [1.43, 4.57, 43.01], [1.42, 4.56, 39.88], [2.41, 7.5, 39.88], [2.41, 7.5, 36.75], [1.44, 4.57, 36.75], [1.44, 4.57, 33.61], [2.41, 7.5, 33.61], [2.41, 7.5, 30.48], [1.43, 4.57, 30.48], [1.42, 4.57, 27.39], [2.4, 7.5, 27.36], [6.32, 9.45, 42.98], [5.34, 6.52, 43.01], [5.33, 6.52, 39.88], [6.31, 9.45, 39.88], [6.32, 9.45, 36.75], [5.34, 6.52, 36.75], [5.34, 6.52, 33.61], [6.32, 9.45, 33.61], [6.31, 9.45, 30.48], [5.34, 6.52, 30.49], [5.33, 6.52, 27.39], [6.31, 9.45, 27.36]], "relaxed_positions_A": [[2.18, 3.16, 7.39], [2.69, 4.27, 8.28], [4.2, 4.53, 8.7], [1.79, 0.42, 9.14], [0.33, 0.2, 9.82], [4.63, 1.56, 10.43], [0.55, 4.0, 10.99], [0.06, 2.61, 11.63], [1.2, 1.95, 12.56], [3.63, 2.93, 12.49], [2.44, 2.44, 13.46], [1.92, 3.66, 14.37], [2.97, 1.22, 14.37], [2.44, 4.89, 15.29], [3.66, 4.36, 16.2], [1.22, 0.53, 16.2], [0.0, 0.0, 17.11], [4.36, 1.22, 18.02], [0.53, 3.66, 18.02], [0.0, 2.44, 18.93], [1.21, 2.05, 19.94], [3.67, 2.88, 19.92], [2.42, 2.55, 20.89], [2.11, 3.88, 21.77], [2.7, 1.43, 22.03], [2.61, 5.08, 22.71], [4.05, 4.91, 23.43], [0.86, 9.75, 23.48], [9.64, 8.48, 23.6], [1.61, 5.38, 23.95], [2.18, 8.05, 7.39], [2.69, 9.16, 8.28], [4.2, 9.41, 8.7], [1.79, 5.3, 9.14], [0.33, 5.08, 9.82], [4.63, 6.45, 10.43], [0.55, 8.88, 10.99], [0.06, 7.49, 11.63], [1.2, 6.84, 12.56], [3.63, 7.82, 12.49], [2.44, 7.33, 13.46], [1.92, 8.55, 14.37], [2.97, 6.11, 14.37], [2.44, 0.0, 15.29], [3.66, 9.24, 16.2], [1.22, 5.41, 16.2], [0.0, 4.89, 17.11], [4.36, 6.11, 18.02], [0.53, 8.55, 18.02], [0.0, 7.33, 18.93], [1.26, 6.77, 19.75], [3.69, 7.85, 19.84], [2.38, 7.46, 20.68], [1.9, 8.89, 21.24], [2.75, 6.39, 21.8], [2.2, 9.76, 22.55], [3.28, 9.06, 23.51], [0.25, 7.26, 22.54], [0.21, 6.14, 23.77], [9.67, 7.37, 24.85], [7.06, 3.16, 7.39], [7.57, 4.27, 8.28], [9.09, 4.53, 8.7], [6.67, 0.42, 9.14], [5.22, 0.2, 9.82], [9.51, 1.56, 10.43], [5.44, 4.0, 10.99], [4.94, 2.61, 11.63], [6.08, 1.95, 12.56], [8.51, 2.93, 12.49], [7.33, 2.44, 13.46], [6.8, 3.66, 14.37], [7.86, 1.22, 14.37], [7.33, 4.89, 15.29], [8.55, 4.36, 16.2], [6.11, 0.53, 16.2], [4.89, 0.0, 17.11], [9.24, 1.22, 18.02], [5.41, 3.66, 18.02], [4.89, 2.44, 18.93], [6.1, 2.05, 19.94], [8.56, 2.88, 19.92], [7.31, 2.56, 20.88], [7.02, 3.89, 21.75], [7.56, 1.43, 22.03], [7.52, 5.1, 22.69], [8.95, 4.94, 23.44], [5.74, 9.73, 23.49], [4.75, 8.45, 23.64], [6.49, 5.36, 23.91], [7.06, 8.05, 7.39], [7.57, 9.16, 8.28], [9.09, 9.41, 8.7], [6.67, 5.3, 9.14], [5.22, 5.08, 9.82], [9.51, 6.45, 10.43], [5.44, 8.88, 10.99], [4.94, 7.49, 11.63], [6.08, 6.84, 12.56], [8.51, 7.82, 12.49], [7.33, 7.33, 13.46], [6.8, 8.55, 14.37], [7.86, 6.11, 14.37], [7.33, 0.0, 15.29], [8.55, 9.24, 16.2], [6.11, 5.41, 16.2], [4.89, 4.89, 17.11], [9.24, 6.11, 18.02], [5.41, 8.55, 18.02], [4.89, 7.33, 18.93], [6.15, 6.77, 19.75], [8.58, 7.86, 19.83], [7.26, 7.47, 20.67], [6.75, 8.9, 21.21], [7.65, 6.41, 21.79], [7.06, 9.76, 22.54], [8.17, 9.06, 23.46], [5.11, 7.27, 22.54], [5.09, 6.11, 23.72], [4.81, 7.3, 24.85], [0.45, 1.64, 42.97], [9.25, 8.48, 42.99], [9.24, 8.47, 39.87], [0.45, 1.63, 39.87], [0.46, 1.64, 36.74], [9.25, 8.48, 36.74], [9.25, 8.48, 33.6], [0.46, 1.64, 33.6], [0.45, 1.64, 30.46], [9.24, 8.48, 30.49], [9.24, 8.43, 27.41], [0.45, 1.62, 27.3], [8.27, 5.55, 42.97], [7.29, 2.61, 42.99], [7.29, 2.61, 39.87], [8.27, 5.54, 39.87], [8.27, 5.54, 36.74], [7.3, 2.61, 36.74], [7.3, 2.61, 33.6], [8.27, 5.54, 33.6], [8.28, 5.54, 30.48], [7.29, 2.61, 30.47], [7.29, 2.61, 27.36], [8.27, 5.5, 27.35], [4.36, 3.59, 42.97], [3.38, 0.66, 42.99], [3.38, 0.66, 39.87], [4.36, 3.59, 39.87], [4.36, 3.59, 36.74], [3.39, 0.66, 36.74], [3.39, 0.66, 33.6], [4.36, 3.59, 33.6], [4.36, 3.6, 30.46], [3.38, 0.67, 30.47], [3.37, 0.66, 27.38], [4.37, 3.61, 27.3], [2.41, 7.5, 42.97], [1.43, 4.57, 42.99], [1.42, 4.56, 39.87], [2.4, 7.5, 39.87], [2.41, 7.5, 36.74], [1.43, 4.57, 36.74], [1.43, 4.57, 33.6], [2.41, 7.5, 33.6], [2.4, 7.5, 30.49], [1.44, 4.56, 30.47], [1.45, 4.57, 27.35], [2.4, 7.51, 27.4], [6.32, 9.45, 42.97], [5.34, 6.52, 42.99], [5.33, 6.52, 39.87], [6.31, 9.45, 39.87], [6.32, 9.45, 36.74], [5.34, 6.52, 36.74], [5.34, 6.52, 33.6], [6.32, 9.45, 33.6], [6.31, 9.46, 30.47], [5.35, 6.53, 30.5], [5.34, 6.55, 27.45], [6.31, 9.47, 27.31]], "largest_force_eV_per_A": 0.031}, "notes_on_the_results": {"warnings": ["SiO₂'s bare levels, and so the dipole, are those of its partly filled plane, and may be far from a real surface's. So may the line-up, where the crystals hardly bond.", "The joined cell has rearranged, moving an atom of O in SiO₂ by 2.5 Å, and another search could end elsewhere.", "Alone, the slab of SiO₂ has rearranged, moving an atom of O by 2.5 Å, much as in the joined cell. Its bare levels are that slab's, and the work is measured against it.", "The comparison with measurements had each search's own bare slabs and joined cell, so it doesn't test a work that is found this way."]}, "run_times": ["structure search with the learned potential PET-MAD and D3 (180 atoms): 459 s on 16 vCPUs (Intel Xeon).", "r²SCAN+rVV10 potentials and edges of a bulk crystal in our DFT code, 2 runs (2 to 6 atoms): 6 to 8 s each on 16 vCPUs (AMD EPYC).", "HSE06 band edges of a bulk crystal in our DFT code, 2 runs (2 to 6 atoms): 7 to 8 s each on 16 vCPUs (AMD EPYC).", "r²SCAN+rVV10 relaxation of a slab in our DFT code, 3 runs (60 to 180 atoms): 26 to 288 s each on 16 vCPUs (AMD EPYC).", "r²SCAN+rVV10 single point of a slab in our DFT code, 3 runs (60 to 180 atoms): 14 to 124 s each on 16 vCPUs (AMD EPYC, Intel Xeon).", "r²SCAN+rVV10 single point of the table's slab in our DFT code (120 atoms): 38 s on 16 vCPUs (Intel Xeon).", "r²SCAN+rVV10 single point of a slab in our DFT code, 2 runs (180 atoms): 65 to 88 s each on 16 vCPUs (AMD EPYC, Intel Xeon).", "r²SCAN+rVV10 single point of a slab in our DFT code, 2 runs (60 to 120 atoms): 34 to 86 s each on 8 vCPUs (AMD EPYC, Intel Xeon).", "potentials and band edges of a bulk crystal in our DFT code, in r²SCAN+rVV10, 2 runs (2 to 6 atoms): 3 to 9 s each on 16 vCPUs (AMD EPYC).", "search of a film's placings with the learned potential PET-MAD and D3 (180 atoms): 72 s on 16 vCPUs (Intel Xeon).", "r²SCAN+rVV10 relaxation of a slab in our DFT code (180 atoms): 472 s on 16 vCPUs (Intel Xeon).", "HSE06 band edges of SiO₂, at listed points and over the zone, in our DFT code (6 atoms): 9 s on 16 vCPUs (AMD EPYC).", "HSE06 band edges of KCl, at listed points and over the zone, in our DFT code (2 atoms): 8 s on 16 vCPUs (AMD EPYC)."]}